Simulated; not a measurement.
{"film": "amorphous In–Ga–Zn oxide (In:Ga:Zn = 3:1:1)", "defect": "one added O", "series": "Added O atoms in amorphous In–Ga–Zn oxide (In:Ga:Zn = 3:1:1), from site to site", "method": "Plane-wave PAW DFT in our DFT code, at the one k-point (¼, ¼, ¼) and at the film's own fixed lattice. r²SCAN found the structures, with the middle of a smooth cutoff at 330 eV in the searches and then at 540 eV. HSE06, DD-PBE0 and HISS are single points at those structures, at 510 eV. DD-PBE0 has 1/ε∞ = 0.26 of exact exchange, by the film's calculated ε∞, and HISS is a double range-separated hybrid. An even number of electrons was relaxed without spin, and then tested for a lower magnetic state in r²SCAN, but in the hybrids only at a peroxide's saddles with a narrow gap. \"HSE06, relaxed\" is no single point, but has each structure converged again in HSE06. At each charge DFT relaxed starting structures about the site. Where a first round of those gave a form of the wanted sort, with an even number of electrons, a learned potential proposed more. The lowest form of that sort was taken, which needn't be the lowest in the cell. Where hops were searched, it then settled, step by step, into any lower minimum that it reaches with its charge kept, either over less than 0.2 eV or, if that minimum is no hop away, by a way no higher than its lowest hop. The film wasn't annealed about it. At −2 the added O is an oxide ion like the rest, and is taken to be the one that is left over when all O are matched to the perfect film's sites by the least movement. At 0 two O are bonded, as a peroxide. The first starts lay within about 3.5 Å of the chosen O, and were followed wherever they relaxed to. The charge −1, which has one hole within 4.2 Å of the added O, was searched from their forms. A single hole counts as trapped if two atoms have at least 0.45 of its spin in r²SCAN, by Hirshfeld's moments. r²SCAN tends to spread a hole, and to distort the film too little about it. It may find none where a hybrid would, and the hybrids' single points may bind one too weakly. That, or a missed form, would make the correlation energy U too low. So a hole was also relaxed in HSE06 directly, with the metals pushed back from one O near the defect, and the spin set there. It began from r²SCAN's lowest minimum, or from the form with no hole, and r²SCAN's starts may include its result. In \"HSE06, relaxed\", levels and comparisons between sites take the lower of the two forms, unless that hole went over 4.2 Å away. Where it's over 0.1 eV the lower, those comparisons leave out the other methods' values that involve this charge, as a film's means always do. They leave out those values in every method where HSE06's hole didn't stay at the defect, and r²SCAN's lies over 0.2 eV above one that spread or went elsewhere. A hop moves the defect by over 1.5 Å, or changes which anions are bonded to each other. It keeps its charge all the way, and in r²SCAN has a barrier back of at least 0.15 eV. Ways on which the charge leaves for a band weren't aimed at, and don't count. An oxide ion often moves by pushing on the next, so any O within 3 Å of it may make that move. But where the spare's own place moves no more than 1.5 Å, it's called a rearrangement, and isn't ranked among the ion's hops. A peroxide's paths were searched without spin, so a lower one on which its two holes part would be missed. A hop's barrier is r²SCAN's highest saddle over the start, with no zero-point energy or correction for images. Where it has several, those within 0.1 eV of that one were tested too, and some lower ones, as where its prefactor is large. So was every saddle at which a peroxide's bond is over 1.6 Å long, or shared with a third O, as the hybrids raise those. Its rate adds the waiting time over any of them that lengthens the wait by a quarter or more in some method. An untested one may still be the slowest. A rate is along that one way, and counts no time in any minimum but the start. A hop's end may fall further. A single hop may be undone, so these aren't the activation energies of diffusion. Climbing-image nudged elastic bands (NEBs) ran towards the likeliest neighbouring minima. A saddle was sought at each hump, and any that converged was relaxed down both sides, until saddles, or NEBs with no hump, joined the two ends, or a few rounds had run. The lowest hops found are given, with each sort of end in turn. Rates are from harmonic transition-state theory with quantum modes and no thermal expansion, times Skodje and Truhlar's tunnelling factor for a parabolic barrier. A prefactor is one saddle's rate divided by exp(−barrier/kT), so it includes the zero-point energy, which the barrier leaves out. Every method's rate has r²SCAN's prefactor, in which any other mode within 15 cm⁻¹ of zero counts as 15. The modes are the whole cell's, at the lower cutoff. Structures and charges are r²SCAN's. A way that was still unjoined after a few rounds of NEBs was dropped, unless those put it under every joined hop, in which case more were run. In, Ga and Zn count as bonded to O, F or N within 2.65, 2.35 and 2.5 Å, and to Cl within 0.35 more. Two anions are bonded within 2.1 Å, or 2.3 with Cl. A metal's count of O leaves out an added O₂. Its bond to O is broken or made if it passes that length by 0.15 Å on both sides.", "film's_making": "The film is modelled by 8 cubic, periodic and stoichiometric cells of 168 atoms, with no surface and no hydrogen of their own. A learned potential cooled each from a melt, at 10 K/ps from 1,900 to 700 K, at no pressure. r²SCAN relaxed the cells to zero pressure, though a cube keeps a shear stress of about 1 GPa, and aged them: it put a vacancy (neutral, and +2) or a proton at each O, or a hydride beside each metal atom, relaxed, undid that and relaxed again, and kept any form that was over 0.04 eV lower with no O–O or metal–metal bond. A wider search can still find lower ones. A sputtered or ALD film isn't made so, and its structure may differ.", "known_errors": "At 14 sites of seven such defects in two compositions, r²SCAN's search was repeated with about twice the starts and paths. Two, of F and Cl in an O's place, found lower starts and hadn't ended. Of the others' 14 lowest barriers, eight stayed within 0.05 eV, and six fell, by 3 to 23%, so a lower hop is often missed. Converged again in cells four times as large, in r²SCAN at the lower cutoff, 13 barriers moved by 0.06 eV (root mean square; 4% of their mean), and one of them by about 20%. Another, which moves 26 atoms, didn't converge there. At the same structures, 94 r²SCAN barriers, none of them O₂'s, differed in VASP by 0.05 eV (root mean square; 4% of their mean), and the oxide ion's by 9%. Against the RPA at the same structures, 131 barriers of F, Cl, N₂ and the oxide ion differed by 8% in r²SCAN, 4% in HSE06, 5% in DD-PBE0 and 14% in HISS (root mean squares, over their mean of 1.3 eV). But 31 of a peroxide were on average 5% under the RPA's in r²SCAN, and 28% over it in HSE06, 33% in DD-PBE0 and 55% in HISS. These defects' prefactors weren't tested, and nor was the harmonic approximation.", "lab_check": "We know of no measured barrier or rate that is surely this defect's, so these values are unchecked.", "cell": {"atoms": "In42 Ga14 Zn14 O98", "side_Å": 12.91, "film's_density_g/cm³": 6.27}, "site": "cell 2, site 159, an O that was chosen at random, apart from its cell's others", "charges": [{"charge": "−2", "start": {"it_is": "an oxide ion", "its_anions": [{"atom": "O", "its_metals_(and_how_many_O_each_has)": "In at 2.15 Å (5 O), In at 2.15 Å (5 O), In at 2.20 Å (5 O), In at 2.30 Å (6 O)", "Bader_charge_e": -1.3}]}, "other_charges'_lowest_forms,_with_electrons_at_the_conduction_edge": {"0": {"away_Å": 8.5, "over_this_start,_with_that_move_but_no_barrier_eV": {"r²SCAN": 1.04, "HSE06": 1.43, "DD-PBE0": 2.12, "HISS": 2.52, "HSE06, relaxed": 1.49}}, "−1": {"away_Å": 3.0, "over_this_start,_with_that_move_but_no_barrier_eV": {"r²SCAN": 0.52, "HSE06": 0.85, "DD-PBE0": 1.2, "HISS": 1.32, "HSE06, relaxed": 0.89}}}, "search": "43 relaxations at neighbouring places, 31 NEBs and 32 saddles, some of which may be the same", "hops": [{"hop": "the spare oxide ion moves on", "the_spare's_place_moves,_whichever_O_takes_it,_by_Å": 7.13, "saddles_on_the_way": 1, "film's_change": {"furthest_move": "O by 1.62 Å", "move_over_0.5_Å": "4 O and 1 In", "bonds_broken": "4 In–O, 1 Ga–O and 2 Zn–O", "bonds_made": "6 In–O, 1 Ga–O and 1 Zn–O"}, "saddle": {"its_unstable_mode_moves_most": "O", "moving_O's_metals": "Zn at 1.90 Å (4 O), In at 2.27 Å (6 O), In at 2.32 Å (6 O)", "atoms_within_3.5_Å_of_the_moving_O_xyz": "O 0.00 0.00 0.00; Zn 0.10 0.32 1.87; In 1.80 -1.20 -0.66; In -0.79 -0.06 -2.18; Zn -0.89 -2.46 0.14; Zn 1.75 1.67 -1.12; In -2.67 0.12 0.14; O -1.98 -1.42 -1.14; O 2.71 0.57 0.11; O 0.28 1.71 -2.35; O -2.19 1.41 -1.43; O 1.03 -2.80 0.35; O 1.01 -1.17 -2.71; O -0.62 -1.28 2.84; Zn -0.86 2.94 -1.26; O 1.82 0.15 2.96", "imaginary_wavenumber_cm⁻¹": 78}, "end": {"it_is": "an oxide ion", "its_anions": [{"atom": "O", "its_metals_(and_how_many_O_each_has)": "Zn at 1.90 Å (4 O), Zn at 1.97 Å (4 O), In at 2.12 Å (6 O), In at 2.19 Å (6 O)", "Bader_charge_e": -1.3}]}, "end_over_the_start_eV": {"r²SCAN": 0.4, "HSE06": 0.42, "DD-PBE0": 0.42, "HISS": 0.44, "HSE06, relaxed": 0.4}, "barrier_eV": {"r²SCAN": 0.86, "HSE06": 0.96, "DD-PBE0": 0.97, "HISS": 1.11, "HSE06, relaxed": 0.97}, "barrier's_range_across_methods": {"eV": 0.25, "percent_of_their_mean": 26}, "zero-point_change_eV": -0.05, "rates": {"100 °C": {"prefactor_THz": 100.0, "log10_of_the_rate_per_second": {"r²SCAN": 2.4, "HSE06": 1.1, "DD-PBE0": 1.0, "HISS": -1.0, "HSE06, relaxed": 0.9}, "range_in_decades": 3.4}, "250 °C": {"prefactor_THz": 87.0, "log10_of_the_rate_per_second": {"r²SCAN": 5.7, "HSE06": 4.7, "DD-PBE0": 4.6, "HISS": 3.3, "HSE06, relaxed": 4.6}, "range_in_decades": 2.4}, "400 °C": {"prefactor_THz": 82.0, "log10_of_the_rate_per_second": {"r²SCAN": 7.5, "HSE06": 6.7, "DD-PBE0": 6.7, "HISS": 5.6, "HSE06, relaxed": 6.6}, "range_in_decades": 1.9}}}, {"hop": "the spare oxide ion moves on", "the_spare's_place_moves,_whichever_O_takes_it,_by_Å": 4.78, "saddles_on_the_way": 1, "film's_change": {"furthest_move": "O by 2.47 Å", "move_over_0.5_Å": "6 O, 1 In and 1 Zn", "bonds_broken": "5 In–O and 1 Zn–O", "bonds_made": "5 In–O, 1 Ga–O and 2 Zn–O"}, "saddle": {"its_unstable_mode_moves_most": "O", "moving_O's_metals": "Zn at 1.90 Å (4 O), Zn at 2.04 Å (4 O), In at 2.46 Å (6 O), In at 2.50 Å (6 O)", "atoms_within_3.5_Å_of_the_moving_O_xyz": "O 0.00 0.00 0.00; Zn 0.18 -0.20 1.88; Zn 1.45 1.17 -0.84; In -2.44 -0.32 0.10; In -0.71 -0.59 -2.33; O -1.69 -1.91 -1.07; O 0.36 1.16 -2.48; O 2.80 -0.03 -0.05; In 1.97 -1.80 -0.86; O -2.19 0.84 -1.63; Zn -0.89 2.37 -1.37; Zn -0.76 -3.06 0.18; O -0.57 1.18 3.00; O -0.41 -1.93 2.61; O 1.16 -3.26 0.28; O 1.10 -1.72 -2.80; O 1.94 -0.38 2.86; O -1.30 3.22 0.27", "imaginary_wavenumber_cm⁻¹": 76}, "end": {"it_is": "an oxide ion", "its_anions": [{"atom": "O", "its_metals_(and_how_many_O_each_has)": "Zn at 1.90 Å (4 O), Zn at 2.19 Å (5 O), In at 2.21 Å (6 O), In at 2.29 Å (7 O)", "Bader_charge_e": -1.29}]}, "end_over_the_start_eV": {"r²SCAN": 0.39, "HSE06": 0.48, "DD-PBE0": 0.48, "HISS": 0.58, "HSE06, relaxed": 0.46}, "barrier_eV": {"r²SCAN": 0.88, "HSE06": 1.0, "DD-PBE0": 1.01, "HISS": 1.17, "HSE06, relaxed": 1.01}, "barrier's_range_across_methods": {"eV": 0.29, "percent_of_their_mean": 29}, "zero-point_change_eV": -0.05, "rates": {"100 °C": {"prefactor_THz": 230.0, "log10_of_the_rate_per_second": {"r²SCAN": 2.5, "HSE06": 0.9, "DD-PBE0": 0.7, "HISS": -1.5, "HSE06, relaxed": 0.7}, "range_in_decades": 4.0}, "250 °C": {"prefactor_THz": 200.0, "log10_of_the_rate_per_second": {"r²SCAN": 5.8, "HSE06": 4.7, "DD-PBE0": 4.6, "HISS": 3.0, "HSE06, relaxed": 4.6}, "range_in_decades": 2.8}, "400 °C": {"prefactor_THz": 190.0, "log10_of_the_rate_per_second": {"r²SCAN": 7.7, "HSE06": 6.8, "DD-PBE0": 6.7, "HISS": 5.5, "HSE06, relaxed": 6.7}, "range_in_decades": 2.2}}}], "barriers_of_the_other_hops_that_were_found,_in_r²SCAN_at_the_lower_cutoff_eV": [0.91, 0.94, 1.0, 1.05, 1.43], "notes": ["While its hops were searched, it settled 0.06 eV under the first search's lowest form, in r²SCAN, and they start from there.", "r²SCAN's search also met a minimum 0.12 eV under the start, with the defect 3.5 Å away and 8 of the atoms moved by over 0.5 Å.", "In r²SCAN, HSE06 and relaxed HSE06, another charge's lowest form lies under the top of every hop that was found, so it may sooner change its charge. Doing so in place may take more."]}, {"charge": "0", "start": {"it_is": "a peroxide ion", "bonds": ["O–O at 1.521 Å"], "its_anions": [{"atom": "O", "its_metals_(and_how_many_O_each_has)": "Zn at 2.00 Å (4 O), In at 2.19 Å (7 O), In at 2.21 Å (6 O)", "Bader_charge_e": -0.75}, {"atom": "O", "its_metals_(and_how_many_O_each_has)": "In at 2.33 Å (7 O), In at 2.42 Å (6 O), Zn at 2.50 Å (5 O), In at 2.55 Å (7 O)", "Bader_charge_e": -0.72}]}, "other_charges'_lowest_forms,_with_electrons_at_the_conduction_edge": {"−1": {"away_Å": 6.6, "over_this_start,_with_that_move_but_no_barrier_eV": {"r²SCAN": -0.51, "HSE06": -0.58, "DD-PBE0": -0.92, "HISS": -1.2, "HSE06, relaxed": -0.6}}, "−2": {"away_Å": 8.5, "over_this_start,_with_that_move_but_no_barrier_eV": {"r²SCAN": -1.04, "HSE06": -1.43, "DD-PBE0": -2.12, "HISS": -2.52, "HSE06, relaxed": -1.49}}}, "search": "36 relaxations at neighbouring places, 17 NEBs and 21 saddles, some of which may be the same", "hops": [{"hop": "the O–O bond passes to another pair of O", "saddles_on_the_way": 1, "film's_change": {"furthest_move": "O by 1.15 Å", "move_over_0.5_Å": "3 O", "bonds_broken": "2 In–O", "bonds_made": "1 In–O"}, "saddle": {"its_unstable_mode_moves_most": "O", "bonds": ["O–O at 1.926 Å", "O–O at 1.973 Å"], "its_anions": [{"atom": "O", "its_metals_(and_how_many_O_each_has)": "In at 2.10 Å (6 O), In at 2.16 Å (6 O), In at 2.34 Å (7 O)", "Bader_charge_e": -1.03}, {"atom": "O", "its_metals_(and_how_many_O_each_has)": "In at 2.21 Å (7 O), In at 2.39 Å (6 O), In at 2.48 Å (6 O)", "Bader_charge_e": -0.7}, {"atom": "O", "its_metals_(and_how_many_O_each_has)": "Zn at 1.94 Å (4 O), In at 2.09 Å (6 O), In at 2.11 Å (6 O)", "Bader_charge_e": -1.04}], "moving_O's_metals": "In at 2.21 Å (7 O), In at 2.39 Å (6 O), In at 2.48 Å (6 O)", "atoms_within_3.5_Å_of_the_moving_O_xyz": "O 0.00 0.00 0.00; O -0.51 -1.85 -0.18; O 0.34 1.92 0.27; In 0.30 -0.72 -2.07; In 2.15 1.02 -0.27; In 0.23 1.11 2.21; In -2.08 -1.54 1.19; O -1.74 0.29 2.29; O 2.24 0.58 1.88; Zn -2.53 0.95 -1.30; O 1.49 1.21 -2.33; O -1.28 0.63 -2.74; O 1.91 -1.97 -1.44; O -3.19 -0.70 -0.49", "imaginary_wavenumber_cm⁻¹": 278}, "end": {"it_is": "a peroxide ion", "bonds": ["O–O at 1.502 Å"], "its_anions": [{"atom": "O", "its_metals_(and_how_many_O_each_has)": "In at 2.11 Å (6 O), In at 2.18 Å (6 O), In at 2.63 Å (7 O)", "Bader_charge_e": -0.76}, {"atom": "O", "its_metals_(and_how_many_O_each_has)": "In at 2.16 Å (7 O), In at 2.57 Å (6 O)", "Bader_charge_e": -0.69}]}, "end_over_the_start_eV": {"r²SCAN": 0.08, "HSE06": 0.0, "DD-PBE0": -0.01, "HISS": -0.1}, "barrier_eV": {"r²SCAN": 0.51, "HSE06": 0.84, "DD-PBE0": 0.88, "HISS": 1.09, "HSE06, relaxed": 0.86}, "barrier's_range_across_methods": {"eV": 0.57, "percent_of_their_mean": 69}, "zero-point_change_eV": -0.02, "rates": {"100 °C": {"prefactor_THz": 9.0, "log10_of_the_rate_per_second": {"r²SCAN": 6.0, "HSE06": 1.6, "DD-PBE0": 1.1, "HISS": -1.7, "HSE06, relaxed": 1.3}, "range_in_decades": 7.8}, "250 °C": {"prefactor_THz": 8.2, "log10_of_the_rate_per_second": {"r²SCAN": 8.0, "HSE06": 4.8, "DD-PBE0": 4.5, "HISS": 2.4, "HSE06, relaxed": 4.6}, "range_in_decades": 5.5}, "400 °C": {"prefactor_THz": 7.8, "log10_of_the_rate_per_second": {"r²SCAN": 9.1, "HSE06": 6.6, "DD-PBE0": 6.3, "HISS": 4.8, "HSE06, relaxed": 6.4}, "range_in_decades": 4.3}}, "notes": ["At the end, relaxing in HSE06 led to another structure, with a move of 0.6 Å, so that has no value."]}], "barriers_of_the_other_hops_that_were_found,_in_r²SCAN_at_the_lower_cutoff_eV": [0.92, 1.1, 1.29, 1.41, 1.45, 1.5], "notes": ["r²SCAN's search also met a minimum 0.33 eV under the start, with the defect 3.1 Å away and 6 of the atoms moved by over 0.5 Å.", "In r²SCAN, HSE06, DD-PBE0, HISS and relaxed HSE06, another charge's lowest form lies under the top of every hop that was found, so it may sooner change its charge in a film that has free electrons. Doing so in place may take more."]}], "note_on_the_runs": "A run of rough relaxations has up to four, with the time of all and the steps of the longest.", "run_times": ["rough r²SCAN relaxations of a search, in our DFT code, 21 runs (169 atoms): 306 to 1,494 s each on 4 vCPUs (AMD EPYC, AMD EPYC 9755, Intel Xeon).", "rough r²SCAN bands, with their saddles and descents, in our DFT code, 48 runs (169 atoms): 213 to 3,795 s each on 4 vCPUs (AMD EPYC, AMD EPYC 9755, Intel Xeon).", "r²SCAN saddle search and single point, in our DFT code, 3 runs (169 atoms): 218 to 314 s each on 8 vCPUs (AMD EPYC).", "single points in HSE06, DD-PBE0, HISS, with the search for lower states, in our DFT code, 6 runs (169 atoms): 38 to 72 s each on one H100.", "HSE06 saddle search and single point, in our DFT code, 3 runs (169 atoms): 29 to 34 s each on one H100.", "r²SCAN relaxation and single point, in our DFT code, 3 runs (169 atoms): 180 to 225 s each on 8 vCPUs (AMD EPYC).", "HSE06 relaxation and single point, in our DFT code, 3 runs (169 atoms): 23 to 26 s each on one H100.", "the whole cell's rough r²SCAN force constants, by finite differences, in our DFT code, 5 runs (169 atoms): 189 to 302 s each on one H100."]}